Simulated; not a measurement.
{"series": "Adsorption of the compounds SiX4 on Ru(0001), with a full layer of H in fcc hollows", "what_changes": "the ligands", "about": "These values are gathered from the members' own records, and the series may have further members that aren't given here. A pair of members is compared in the methods that have both. The methods disagree on it if two put it in opposite orders, each by more than any stated margin, and it's otherwise too close to tell if one is within that margin. Signs are counted likewise. A percentage is null where the mean size is within the margin. Agreement between methods doesn't show that they're right.", "quantities": [{"quantity": "adsorption energy, in eV", "methods_and_checks": ["Plane-wave PAW DFT, with one adsorbate in a periodic slab's cell. A learned potential proposed the poses, r²SCAN+rVV10 relaxed the best, and the other functionals took its lowest structure, which they relaxed again on metals and left as it was elsewhere, so another form may be lower in them. Each value is for the lowest structure found in which the adsorbate stays whole, counted from the clean slab and the free adsorbate, and is negative for binding. A member that reacted in every start, or in effect in its lowest structure, is missing. Reactions weren't searched for and no barrier was calculated, so a member with no remark on a lower product may be only metastable too. Members can also differ in their cell, as each one's coverage shows, and unlike surfaces in their slab's thickness and in how fully they're ended."], "members": [{"member": "SiH4", "note": "1.0 per nm²; no bond to the surface; its class is unchecked against measurements", "r²SCAN+rVV10": -0.22, "rev-vdW-DF2": -0.19, "vdW-DF2": -0.19}, {"member": "SiF4", "note": "1.0 per nm²; no bond to the surface; its class is unchecked against measurements", "r²SCAN+rVV10": -0.28, "rev-vdW-DF2": -0.2, "vdW-DF2": -0.22}, {"member": "SiCl4", "note": "1.0 per nm²; no bond to the surface; its class is unchecked against measurements", "r²SCAN+rVV10": -0.44, "rev-vdW-DF2": -0.37, "vdW-DF2": -0.37}, {"member": "SiBr4", "note": "1.0 per nm²; no bond to the surface; its class is unchecked against measurements", "r²SCAN+rVV10": -0.53, "rev-vdW-DF2": -0.44, "vdW-DF2": -0.44}, {"member": "SiI4", "note": "1.0 per nm²; no bond to the surface; the search also met a lower product of a reaction, at -1.12 eV in r²SCAN+rVV10; its class is unchecked against measurements", "r²SCAN+rVV10": -0.67, "rev-vdW-DF2": -0.56, "vdW-DF2": -0.54}, {"member": "SiMe4", "note": "1.0 per nm²; no bond to the surface; its class is unchecked against measurements", "r²SCAN+rVV10": -0.4, "rev-vdW-DF2": -0.34, "vdW-DF2": -0.35}, {"member": "Si(OEt)4", "note": "1.0 per nm²; no bond to the surface; its class is unchecked against measurements", "r²SCAN+rVV10": -0.99, "rev-vdW-DF2": -0.83, "vdW-DF2": -0.8}], "agreement": {"margin": 0.05, "all methods": {"on_each_member's_sign": {"agree": 7, "disagree": 0}, "on_each_pair's_order": {"agree": 19, "disagree": 0, "too_close_to_tell": 2}}, "rev-vdW-DF2 against r²SCAN+rVV10": {"on_each_member's_sign": {"agree": 7, "disagree": 0}, "on_each_pair's_order": {"agree": 19, "disagree": 0, "too_close_to_tell": 2}, "mean_difference": 0.0857, "mean_absolute_difference_as_percent_of_the_mean_size": 17.0, "mean_absolute_difference_in_changes_between_members_as_percent_of_their_mean_size": 15.8}, "vdW-DF2 against r²SCAN+rVV10": {"on_each_member's_sign": {"agree": 7, "disagree": 0}, "on_each_pair's_order": {"agree": 19, "disagree": 0, "too_close_to_tell": 2}, "mean_difference": 0.0886, "mean_absolute_difference_as_percent_of_the_mean_size": 17.6, "mean_absolute_difference_in_changes_between_members_as_percent_of_their_mean_size": 20.8}}}]}